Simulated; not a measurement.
{"formula": "Ra2TeSe", "space_group": "R-3m", "property": "electric field gradients and quadrupole couplings", "method": {"name": "r²SCAN+rVV10", "program": "dft", "known_error": "In our tests on 74 crystals, 83 quadrupole couplings of various elements lay typically 10% from the measured ones, and within 25% four times in five, though small ones can be far off."}, "notes": ["The gradients are for atoms at rest. Vzz is the tensor's principal value of largest size.", "Spin–orbit coupling is left out, which can move the gradients at and beside Te. In our tests it moved some heavy elements' by next to nothing, and Bi's in Bi₂Se₃ by over half.", "We haven't compared a gradient at Ra with measurement, so the known error doesn't cover it.", "The remaining notes are on the crystal's structure and ground state.", "Nearly all the compounds of Ra from which the hull is built are copies of like elements' compounds, so a missing competing phase is likelier than usual.", "The gap in r²SCAN+rVV10 is typically 20 to 30% too narrow, by our tests.", "With spin–orbit coupling a gap in r²SCAN+rVV10 is usually too narrow, so it needn't be nearer the real one than the gap without."], "structure": {"cell": {"a": 4.95, "c": 24.321}, "sites": [["Ra", "6c", 0, 0, 0.2451], ["Te", "3a", 0, 0, 0], ["Se", "3b", 0, 0, 0.5]], "relaxed_in": "r²SCAN+rVV10", "starting_structure": "a guess, made by putting other elements into another crystal's structure, with its cell estimated from like compounds, by learned potentials and a fit to DFT's volumes"}, "values": {"sites": {"Ra": {"Vzz_1e21_V_per_m2": 0.65, "asymmetry": 0.0, "Vzz_axis": "along c"}, "Te": {"Vzz_1e21_V_per_m2": 2.55, "asymmetry": 0.0}, "Se": {"Vzz_1e21_V_per_m2": -1.28, "asymmetry": 0.0}}}, "ground_state": {"method": "r²SCAN+rVV10", "program": "dft", "energy_above_hull_meV_per_atom": 11, "magnetic_order": "none"}, "run_times": {"this_property": ["r²SCAN+rVV10 single point with electric field gradients (4 atoms, 256 k-points): 17 s on 4 vCPUs (Intel Xeon)."]}}